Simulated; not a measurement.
{"property": "how strain changes a point defect's energies", "host": "monoclinic HfO2", "formula": "HfO2", "defect": "Ba on a site of Hf paired with Ti on a site of Hf", "symbol": "Ba_Hf–Ti_Hf", "method": "Plane-wave PAW DFT, in a supercell of 144 sites with one k-point away from Γ, Gaussian smearing of 0.01 eV and no symmetry, at 0 K and without vibrations, dispersion or spin–orbit coupling. Each charge starts from its own lowest site, structure and spin, which a search of many sites, rebonded shapes and random moves had found in r²SCAN and HSE06, without strain and with an older build. HSE06 relaxed the atoms to 0.005 eV/Å without strain, and to 0.01 at each strain of the series. DD-r²SCAN and r²SCAN each moved the atoms again, without strain. Each method has its own lattice and elastic constants, and its cutoff's middle is 510 eV in HSE06, 570 eV in DD-r²SCAN and 570 eV in r²SCAN. DD-r²SCAN is a dielectric-dependent global hybrid on r²SCAN, whose 22.0% of exact exchange is the inverse of r²SCAN's optical permittivity. Each relaxed cell was searched for lower electronic states, with an open shell's net spin held. A strained one starts from the unstrained structure and magnetic order, so another form may come lower under strain. Dipoles come from the stress less the perfect supercell's, averaged over the defect's own symmetry. Charged formation energies have Kumagai and Oba's correction, with r²SCAN's static permittivity and its slope in the strain. Their dipoles take the band edge's own slope, in place of the program's estimated offset.", "known_error": "Against measurements, and as a share of their mean size, HSE06 missed the volumes of 12 dopants in Si, Ge, GaAs and diamond by 20% on average, the pressure shifts of 16 levels in Si, Ge, GaAs and InP by 19%, and the traceless dipoles of 6 defects in Si and diamond by 26%, with every clear sign right. Most of those levels' shifts are largely the band's own. No other host was checked, and so no oxide or nitride.", "definitions": "Strain and stress are positive in tension. The conventional cell's a lies along x and its b in the plane of x and y, and tensors are listed as xx, yy, zz, yz, xz and xy. The elastic dipole is minus the formation energy's slope in the strain, with the atoms' chemical potentials fixed. The relaxation volume is that energy's slope in the pressure, where 1 Å³ is 6.24 meV/GPa. It's the crystal's change of volume at a fixed number of sites. An atom's listed neighbours are only its nearest, and may leave out bonds that are over about a tenth longer. A charged defect's values depend on where its electrons go, and have the Fermi level tied to the valence band's top unless they name the conduction band. Where a strain splits either edge, dipoles and slopes take its mean, while the series takes the highest valence state and the lowest conduction one. Under biaxial strain the crystal is a film on the named plane with a free face, and under uniaxial stress a bar along the named direction with free sides, both by linear elasticity. The values hold only for the printed form and its copies under the host's symmetry. Any form on an unlike site or along an unlike bond wasn't strained, though it can lie close in energy and have slopes of the other sign.", "notes": ["By the search it can also take the charge 0, at which it wasn't strained.", "All the methods share a supercell and k-point that needn't have the host's symmetry. Where an unpaired electron has nearly equal orbitals to choose from, that can pick one or turn the dipole."], "host_crystal": {"space_group": "P2_1/c", "a_b_c_Å": {"HSE06": [5.127, 5.174, 5.302], "DD-r²SCAN": [5.102, 5.164, 5.274], "r²SCAN": [5.113, 5.182, 5.295]}, "β_in_HSE06_degrees": 99.6, "volume_per_atom_Å3": {"HSE06": 11.56, "DD-r²SCAN": 11.42, "r²SCAN": 11.53}, "bulk_modulus_GPa": {"HSE06": 209, "DD-r²SCAN": 202, "r²SCAN": 195}, "elastic_constants_in_HSE06_GPa": {"C11": 358, "C12": 180, "C13": 107, "C15": 45, "C22": 421, "C23": 174, "C25": -9, "C33": 305, "C35": 2, "C44": 97, "C46": -11, "C55": 101, "C66": 141}, "band_gap_eV": {"HSE06": 5.72, "DD-r²SCAN": 6.59, "r²SCAN": 4.59}, "gap_under_pressure_meV_per_GPa": {"HSE06": 0.4, "DD-r²SCAN": 7.8, "r²SCAN": 5.4}, "dipole_to_add_per_unit_charge_for_the_conduction_band_in_HSE06_eV": [0.9, 1.7, -2.1, 0.0, -2.7, 0.0]}, "states": [{"charge": -2, "net_spin_μB": 0, "structure_in_HSE06": {"point_group_within_0.1_Å": "1", "in_words": "One Ti has 6 O at 1.74 to 2.15 Å, and lies 0.25 Å from a site of Hf, which in the perfect crystal has 7 neighbours at a mean 2.15 Å. One Ba has 7 O at 2.35 to 2.68 Å and 1 Hf at 3.34 Å, and lies 0.37 Å from a site of Hf, which in the perfect crystal has 7 neighbours at a mean 2.15 Å. The host's other largest moves are O by 0.69 Å, O by 0.52 Å, O by 0.39 Å and O by 0.36 Å.", "nearest_atoms_Å": ["Ti -1.28 -1.27 0.23", "Ba 1.27 1.27 -0.23", "O -0.72 0.00 -0.82", "O 0.34 -2.22 0.41", "O -0.55 -0.42 1.89", "O -2.04 -2.45 -1.27", "O -2.46 -2.67 1.29", "O -2.88 -0.05 1.00", "O 0.37 3.35 0.39", "O 2.40 -0.21 1.28", "O 0.65 2.17 -2.49", "O 2.82 -0.23 -1.63", "O 2.76 2.63 1.44", "O 3.21 2.67 -1.45", "O -2.84 0.17 -1.88", "Hf -1.02 1.02 -2.65"]}, "Bader_charges_and_volumes_in_HSE06": "Ti +2.40 e and 7.0 Å³; Ba +1.56 e and 19.6 Å³; the perfect host's Hf +2.77 e and 9.8 Å³; the perfect host's O -1.39 e and 12.5 Å³", "elastic_dipole_eV": {"HSE06": [30.1, 18.5, 19.6, -1.0, 6.9, -7.9], "DD-r²SCAN": [32.0, 19.2, 22.1, -1.0, 7.3, -8.0], "r²SCAN": [31.1, 19.0, 21.3, -1.0, 7.3, -7.6]}, "relaxation_volume_Å3": {"HSE06": 17.2, "DD-r²SCAN": 19.3, "r²SCAN": 19.3}, "relaxation_volume_with_the_Fermi_level_at_the_conduction_band_Å3": {"HSE06": 17.1, "DD-r²SCAN": 16.8, "r²SCAN": 17.6}, "slopes_of_the_formation_energy": {"meV_per_%_of_biaxial_strain": {"(0 0 1)": {"HSE06": -282, "DD-r²SCAN": -278, "r²SCAN": -275}}, "meV_per_%_of_strain_under_uniaxial_stress": {"[1 0 0]": {"HSE06": -171, "DD-r²SCAN": -190, "r²SCAN": -180}}}}, {"charge": -3, "net_spin_μB": 1, "structure_in_HSE06": {"point_group_within_0.04_Å": "1", "in_words": "One Ti has 1 O at 1.83 Å and 5 O at 2.01 to 2.23 Å, and lies 0.21 Å from a site of Hf, which in the perfect crystal has 7 neighbours at a mean 2.15 Å. One Ba has 7 O at 2.37 to 2.67 Å and 1 Hf at 3.34 Å, and lies 0.34 Å from a site of Hf, which in the perfect crystal has 7 neighbours at a mean 2.15 Å. The host's other largest moves are O by 0.62 Å, O by 0.53 Å, O by 0.41 Å and O by 0.36 Å. The largest moments, in μB, are 0.87 on Ti.", "nearest_atoms_Å": ["Ti -1.31 -1.24 0.24", "Ba 1.31 1.24 -0.24", "O -0.76 0.18 -0.77", "O 0.42 -2.24 0.40", "O -0.56 -0.44 1.97", "O -2.47 -2.70 1.29", "O -2.06 -2.55 -1.37", "O -2.99 -0.02 1.07", "O 0.36 3.31 0.39", "O 2.41 -0.23 1.30", "O 0.66 2.14 -2.50", "O 2.82 -0.27 -1.63", "O 2.76 2.61 1.45", "O 3.22 2.65 -1.45", "O -2.88 0.12 -1.88", "Hf -1.02 0.99 -2.62"]}, "Bader_charges_and_volumes_in_HSE06": "Ti +2.05 e and 8.3 Å³; Ba +1.54 e and 19.5 Å³", "elastic_dipole_eV": {"HSE06": [38.9, 23.0, 21.0, 0.0, 7.3, -7.5], "DD-r²SCAN": [40.8, 23.1, 23.2, -0.2, 7.7, -7.4], "r²SCAN": [39.1, 22.4, 22.0, -0.3, 7.6, -7.3]}, "relaxation_volume_Å3": {"HSE06": 20.8, "DD-r²SCAN": 22.8, "r²SCAN": 22.5}, "relaxation_volume_with_the_Fermi_level_at_the_conduction_band_Å3": {"HSE06": 20.7, "DD-r²SCAN": 19.0, "r²SCAN": 19.9}, "slopes_of_the_formation_energy": {"meV_per_%_of_biaxial_strain": {"(0 0 1)": {"HSE06": -401, "DD-r²SCAN": -396, "r²SCAN": -381}}, "meV_per_%_of_strain_under_uniaxial_stress": {"[1 0 0]": {"HSE06": -239, "DD-r²SCAN": -259, "r²SCAN": -244}}}}], "levels": [{"transition": "(-2/-3)", "above_the_valence_band_eV": {"HSE06": 4.49, "DD-r²SCAN": 4.87, "r²SCAN": 4.02}, "growth_of_its_distance_from_the_valence_band_meV_per_GPa": {"HSE06": 23, "DD-r²SCAN": 22, "r²SCAN": 20}, "growth_of_its_distance_from_the_conduction_band_meV_per_GPa": {"HSE06": -22, "DD-r²SCAN": -14, "r²SCAN": -14}}], "agreement_of_the_methods": "Each of the defect's volumes and slopes has 3 methods. Of the 10 that aren't close to zero, they agree on every sign, and their range is a median 8% of the largest size. They agree on the order of the charges' volumes.", "series_in_HSE06": {"hydrostatic_pressure": {"volume_change_%": [-1.5, 0.0, 1.5], "pressure_GPa": [3.05, 0.0, -3.16], "band_gap_eV": [5.732, 5.718, 5.723], "charge_-2": {"change_in_formation_energy_meV": [348, 0, -326], "mean_distance_from_Ti_to_its_2_nearest_O_Å": [1.805, 1.81, 1.816], "mean_distance_from_Ba_to_its_6_nearest_O_Å": [2.466, 2.478, 2.491]}, "charge_-3": {"change_in_formation_energy_meV": [414, 0, -396], "mean_distance_from_Ti_to_its_2_nearest_O_Å": [1.918, 1.916, 1.922], "mean_distance_from_Ba_to_its_6_nearest_O_Å": [2.461, 2.472, 2.485]}, "(-2/-3)_above_the_valence_band_eV": [4.56, 4.495, 4.425]}, "biaxial_strain_on_(0 0 1)": {"strain_%": [-2.0, -1.0, 0.0, 1.0, 2.0], "stress_GPa": [-8.91, -4.41, 0.0, 4.24, 8.28], "volume_change_per_unit_strain": 1.08, "band_gap_eV": [5.882, 5.782, 5.718, 5.67, 5.63], "rise_of_the_valence_top_beyond_its_mean_slope_meV": [-37, -8, 0, -7, -28], "charge_-2": {"change_in_formation_energy_meV": [590, 287, 0, -278, -551], "mean_distance_from_Ti_to_its_2_nearest_O_Å": [1.801, 1.805, 1.81, 1.816, 1.822], "mean_distance_from_Ba_to_its_6_nearest_O_Å": [2.46, 2.468, 2.478, 2.489, 2.5]}, "charge_-3": {"change_in_formation_energy_meV": [842, 410, 0, -391, -766], "mean_distance_from_Ti_to_its_2_nearest_O_Å": [1.898, 1.905, 1.916, 1.927, 1.94], "mean_distance_from_Ba_to_its_6_nearest_O_Å": [2.456, 2.462, 2.472, 2.482, 2.493]}, "(-2/-3)_above_the_valence_band_eV": [4.748, 4.617, 4.495, 4.382, 4.28]}, "uniaxial_stress_along_[1 0 0]": {"strain_%": [-1.0, 0.0, 1.0], "stress_GPa": [-2.48, 0.0, 2.59], "volume_change_per_unit_strain": 0.49, "band_gap_eV": [5.737, 5.718, 5.7], "charge_-2": {"change_in_formation_energy_meV": [167, 0, -176], "mean_distance_from_Ti_to_its_2_nearest_O_Å": [1.807, 1.81, 1.814], "mean_distance_from_Ba_to_its_6_nearest_O_Å": [2.476, 2.478, 2.481]}, "charge_-3": {"change_in_formation_energy_meV": [234, 0, -244], "mean_distance_from_Ti_to_its_2_nearest_O_Å": [1.913, 1.916, 1.92], "mean_distance_from_Ba_to_its_6_nearest_O_Å": [2.469, 2.472, 2.475]}, "(-2/-3)_above_the_valence_band_eV": [4.562, 4.495, 4.427]}}, "run_times": ["HSE06 relaxation and search for lower states of the perfect supercell, in the DFT code (144 atoms): 42 s on one H200.", "HSE06 relaxation and search for lower states, in the DFT code, 2 runs (144 atoms): 42 to 62 s each on one H100.", "HSE06 relaxations and searches for lower states under strain of the perfect supercell, in the DFT code, 2 runs (144 atoms): 76 to 92 s each on one H200.", "HSE06 relaxations and searches for lower states under strain of the perfect supercell, in the DFT code (144 atoms): 138 s on one H100.", "HSE06 relaxations and searches for lower states under strain, in the DFT code, 2 runs (144 atoms): 287 to 423 s each on one H100.", "DD-r²SCAN relaxation and search for lower states of the perfect supercell, in the DFT code (144 atoms): 56 s on one H200.", "DD-r²SCAN relaxation and search for lower states, in the DFT code, 2 runs (144 atoms): 64 to 89 s each on one H100.", "r²SCAN relaxation and search for lower states of the perfect supercell, in the DFT code (144 atoms): 178 s on 16 vCPUs (AMD EPYC).", "r²SCAN relaxation and search for lower states, in the DFT code, 2 runs (144 atoms): 308 to 540 s each on 16 vCPUs (AMD EPYC 9755, Intel Xeon 6975P-C)."]}